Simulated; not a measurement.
{"formula": "ZnS2O7", "space_group": "P-1", "property": "Raman spectrum", "method": {"name": "harmonic modes at Γ, from force constants, Born charges and Raman tensors by perturbation theory in r²SCAN, with Placzek's formula for a powder's areas at 532 nm and 300 K, off resonance", "program": "The DFT code, with our own scripts for the modes, their symmetries and their areas", "known_error": "In our tests on 40 insulators, half of 110 measured Raman lines were met within 1.4%, and nine in ten within 7%; the line of largest area was the one that is measured strongest in 8 of 10 crystals (whose spectra we took from memory), and no efficiency was set against a measured one."}, "notes": ["Strongest means of largest area. Widths aren't calculated, and a narrow line may stand taller.", "Only a few kinds of bond are examined in naming a mode's motion, so it may also stretch others.", "The remaining notes are on the crystal's structure and ground state.", "The gap in r²SCAN is typically 20 to 30% too narrow, by our tests."], "structure": {"cell": {"a": 4.872, "b": 7.019, "c": 8.162, "alpha": 93.37, "beta": 94.23, "gamma": 107.41}, "sites": [["Zn", "1a", 0, 0, 0], ["Zn", "1h", 0.5, 0.5, 0.5], ["S", "2i", 0.0259, 0.6528, 0.2732], ["S", "2i", 0.3626, 0.7445, 0.8147], ["O", "2i", 0.0977, 0.8241, 0.1778], ["O", "2i", 0.1425, 0.8444, 0.8191], ["O", "2i", 0.1228, 0.3228, 0.5833], ["O", "2i", 0.2654, 0.5736, 0.3048], ["O", "2i", 0.2092, 0.5135, 0.8567], ["O", "2i", 0.4131, 0.1934, 0.0498], ["O", "2i", 0.4609, 0.7342, 0.6521]], "relaxed_in": "r²SCAN", "starting_structure": "a guess, made by putting other elements into another crystal's structure, and relaxing or resizing it with learned potentials"}, "values": {"lines_allowed_by_symmetry": 27, "strongest_line_cm-1": 1133, "strongest_line_percent_of_area": 30, "strongest_line_efficiency_1e-9_per_cm_per_sr": 84, "total_efficiency_1e-9_per_cm_per_sr": 280, "lines": [{"frequency_cm-1": 64, "symmetry": "Ag", "area_percent_of_strongest": 2, "kinetic_energy_and_motion": "O 67%, S 33%; shifts S₂O₇ groups"}, {"frequency_cm-1": 82, "symmetry": "Ag", "area_percent_of_strongest": 10, "kinetic_energy_and_motion": "O 88%"}, {"frequency_cm-1": 111, "symmetry": "Ag", "area_percent_of_strongest": 2, "kinetic_energy_and_motion": "O 81%, S 19%; turns S₂O₇ groups"}, {"frequency_cm-1": 122, "symmetry": "Ag", "area_percent_of_strongest": 1, "kinetic_energy_and_motion": "O 73%, S 27%; shifts S₂O₇ groups"}, {"frequency_cm-1": 135, "symmetry": "Ag", "area_percent_of_strongest": 1, "kinetic_energy_and_motion": "O 75%, S 25%"}, {"frequency_cm-1": 159, "symmetry": "Ag", "area_percent_of_strongest": 3, "kinetic_energy_and_motion": "O 91%; bends S₂O₇ groups"}, {"frequency_cm-1": 189, "symmetry": "Ag", "area_percent_of_strongest": 2, "kinetic_energy_and_motion": "O 77%, S 23%"}, {"frequency_cm-1": 201, "symmetry": "Ag", "area_percent_of_strongest": 15, "kinetic_energy_and_motion": "O 89%; bends S₂O₇ groups"}, {"frequency_cm-1": 274, "symmetry": "Ag", "area_percent_of_strongest": 3, "kinetic_energy_and_motion": "O 94%; bends S₂O₇ groups"}, {"frequency_cm-1": 330, "symmetry": "Ag", "area_percent_of_strongest": 12, "kinetic_energy_and_motion": "O 90%; bends S₂O₇ groups"}, {"frequency_cm-1": 345, "symmetry": "Ag", "area_percent_of_strongest": 27, "kinetic_energy_and_motion": "O 84%, S 16%; bends S₂O₇ groups"}, {"frequency_cm-1": 371, "symmetry": "Ag", "area_percent_of_strongest": 18, "kinetic_energy_and_motion": "O 87%; bends S₂O₇ groups"}, {"frequency_cm-1": 453, "symmetry": "Ag", "area_percent_of_strongest": 1, "kinetic_energy_and_motion": "O 99%; bends S₂O₇ groups"}, {"frequency_cm-1": 511, "symmetry": "Ag", "area_percent_of_strongest": 13, "kinetic_energy_and_motion": "O 87%; bends S₂O₇ groups"}, {"frequency_cm-1": 544, "symmetry": "Ag", "area_percent_of_strongest": 11, "kinetic_energy_and_motion": "O 75%, S 25%; bends S₂O₇ groups"}, {"frequency_cm-1": 547, "symmetry": "Ag", "area_percent_of_strongest": 3, "kinetic_energy_and_motion": "O 70%, S 30%; bends S₂O₇ groups"}, {"frequency_cm-1": 559, "symmetry": "Ag", "area_percent_of_strongest": 8, "kinetic_energy_and_motion": "O 69%, S 31%; bends S₂O₇ groups"}, {"frequency_cm-1": 586, "symmetry": "Ag", "area_percent_of_strongest": 7, "kinetic_energy_and_motion": "O 78%, S 22%; bends S₂O₇ groups"}, {"frequency_cm-1": 648, "symmetry": "Ag", "area_percent_of_strongest": 2, "kinetic_energy_and_motion": "O 73%, S 27%; bends S₂O₇ groups"}, {"frequency_cm-1": 735, "symmetry": "Ag", "area_percent_of_strongest": 7, "kinetic_energy_and_motion": "O 89%; stretches S–O antisymmetrically"}, {"frequency_cm-1": 756, "symmetry": "Ag", "area_percent_of_strongest": 37, "kinetic_energy_and_motion": "O 58%, S 42%; stretches S–O symmetrically"}, {"frequency_cm-1": 1057, "symmetry": "Ag", "area_percent_of_strongest": 6, "kinetic_energy_and_motion": "O 97%; stretches S–O symmetrically"}, {"frequency_cm-1": 1133, "symmetry": "Ag", "area_percent_of_strongest": 100, "kinetic_energy_and_motion": "O 85%, S 15%; stretches S–O symmetrically"}, {"frequency_cm-1": 1222, "symmetry": "Ag", "area_percent_of_strongest": 9, "kinetic_energy_and_motion": "O 56%, S 44%; stretches S–O antisymmetrically"}, {"frequency_cm-1": 1228, "symmetry": "Ag", "area_percent_of_strongest": 8, "kinetic_energy_and_motion": "O 55%, S 45%; stretches S–O antisymmetrically"}, {"frequency_cm-1": 1247, "symmetry": "Ag", "area_percent_of_strongest": 14, "kinetic_energy_and_motion": "O 56%, S 44%; stretches S–O antisymmetrically"}, {"frequency_cm-1": 1355, "symmetry": "Ag", "area_percent_of_strongest": 13, "kinetic_energy_and_motion": "O 55%, S 45%; stretches S–O antisymmetrically"}], "optical_modes_by_where_symmetry_allows_them": {"Raman": "27Ag", "infrared": "30Au"}, "mean_electronic_permittivity": 2.47}, "ground_state": {"method": "r²SCAN", "program": "dft", "energy_above_hull_meV_per_atom": 0, "magnetic_order": "none"}, "notes_on_the_results": {"notes": ["In the vibration at 1133 cm⁻¹, with the largest move of an atom taken as 0.1 Å, the first-order changes of length include −0.06 to +0.11 Å for S–O (1.44 to 1.64 Å long, and changing most at 1.45) and −0.08 to −0.06 Å for Zn–O (2.06 to 2.08 Å long).", "For the three strongest lines, the sites with at least 15% of the kinetic energy are: O4 (17%) and O3 (16%) in the Ag line at 1133 cm⁻¹; O5 (27%), S1 (24%) and S2 (18%) in the Ag line at 756 cm⁻¹; O1 (23%), O4 (20%) and O2 (16%) in the Ag line at 345 cm⁻¹. An element's sites are numbered in the structure's order.", "A separate calculation of its harmonic spectrum, by frozen waves, found no imaginary mode at its own wavevectors."]}, "run_times": {"this_property": ["r²SCAN DFPT Γ-point phonons, permittivity and Born charges with their ground state (20 atoms, 40 k-points, further k-points of its own for the field's response): 54 s on 16 vCPUs (AMD EPYC).", "r²SCAN DFPT Raman tensors and χ⁽²⁾ with their ground state (20 atoms, 24 k-points, 60-point k-mesh for the density and further k-points of its own for the field's response): 48 s on 16 vCPUs (Intel Xeon).", "Together these used 27 vCPU-minutes."]}}